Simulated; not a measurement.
{"formula": "La3RhC4", "space_group": "C2/m", "property": "orbital make-up of the electronic states", "method": {"name": "r²SCAN, with Löwdin's projections of the states", "program": "our DFT code", "known_error": "In our tests on 61 crystals, our DFT code and VASP agreed within 0.05 eV on a centre and 1 point on a share nine times in ten, but another choice of orbitals often changes a share by 10 to 60% of itself, and typically moves a centre by 0.1 eV, or by 0.3 for an early metal's d and 0.7 for a metal's p."}, "notes": ["Our DFT code projects the states on free atoms' orbitals, made orthogonal by Löwdin's method, and our own script averages over energy, so counts and shares are approximate.", "A shell's centre is the mean energy of the middle 80% of its filled states, over all its element's atoms, and its marks are the means around their 10% and 90% points. Its count includes its share of the bonds, so a formally empty shell has one too.", "Energies are from the Fermi level, and states are counted down to −12 eV, or −17 for La 5d and C 2p. A shell may have gaps between its marks, so its centre is a mean and needn't be a level. Weight in a distant band can pull a mark far out, and the centre too.", "Densities of states are of both spins, and are converged to about 5%, except beside narrow peaks and in dips. Those at the Fermi level are averaged over about 0.1 eV, so beside a steep edge they take in its tail.", "The rest of the states lies in shells that aren't named, such as most elements' outer s, or in no orbital, as between the atoms. Most metals' empty p shells aren't projected on, so their neighbours' counts and shares take in part of that weight.", "The d shell of La is wide enough to take in part of the neighbours' states, so its weight in the filled states and at the Fermi level can be too high.", "The f shell of La is empty in the free atom, so its count is mixed in from other states, and its weight in the filled states and at the Fermi level depends much on the projection."], "values": {"filled_shells": {"La 5d": {"electrons_per_atom": 2.0, "centre_eV": -2.78, "lower_mark_eV": -7.0, "upper_mark_eV": -0.4}, "La 4f": {"electrons_per_atom": 0.2, "centre_eV": -2.5, "lower_mark_eV": -5.7, "upper_mark_eV": -0.3}, "Rh 4d": {"electrons_per_atom": 8.1, "centre_eV": -3.29, "lower_mark_eV": -6.1, "upper_mark_eV": -2.2}, "C 2p": {"electrons_per_atom": 3.0, "centre_eV": -4.9, "lower_mark_eV": -9.8, "upper_mark_eV": -2.1}}, "states_at_the_fermi_level_per_eV_per_atom": 0.23, "mean_states_per_eV_per_atom_in_ranges_from_the_fermi_level": {"−1.5 to 0 eV": 0.33, "−0.3 to 0 eV": 0.29, "0 to 0.3 eV": 0.26, "0 to 1.5 eV": 0.61}, "shares_at_the_fermi_level_percent": {"La 5d": 58, "C 2p": 19, "La 4f": 9, "Rh 4d": 6, "the rest": 9}, "states_at_the_fermi_level_per_eV_per_atom_of_its_element": {"La 5d": 0.35, "La 4f": 0.053, "Rh 4d": 0.1, "C 2p": 0.084}}, "structure": {"cell": {"a": 17.048, "b": 3.857, "c": 4.387, "beta": 98.36}, "sites": [["La", "2a", 0, 0, 0], ["La", "4i", 0.1762, 0, 0.7182], ["Rh", "2d", 0, 0.5, 0.5], ["C", "4i", 0.3292, 0, 0.7734], ["C", "4i", 0.3982, 0, 0.6698]], "relaxed_in": "r²SCAN", "starting_structure": "a guess, made by putting other elements into a known structure and scaling its cell"}, "ground_state": {"method": "r²SCAN", "program": "our DFT code", "energy_above_hull_meV_per_atom": 34, "magnetic_order": "none"}, "notes_on_the_results": {"notes": ["Within 1.5 eV of the Fermi level the density of states, per eV and atom and averaged over about 0.1 eV, is highest (1.07) at the upper end of that range. Within 1.5 eV of the Fermi level it is lowest (0.030) at the lower end of that range.", "The remaining notes are on the crystal's structure and ground state.", "The crystal's relaxation began in space group P-1 with 8 atoms in the primitive cell, and ended within 0.03 Å of the higher symmetry of space group C2/m."]}, "run_times": {"this_property": ["Our DFT code, r²SCAN single point with density of states (8 atoms, 400 k-points, 2,160-point k-mesh for the density of states): 36 s on 16 vCPUs (AMD EPYC)."]}}